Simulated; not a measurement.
{"series": "Adsorption of compounds of C on TiN(111), with a full layer of NH in the places of the next N", "what_changes": "the ligands", "about": "These values are gathered from the members' own records, and the series may have further members that aren't given here. A pair of members is compared in the methods that have both. The methods disagree on it if two put it in opposite orders, each by more than any stated margin, and it's otherwise too close to tell if one is within that margin. Signs are counted likewise. A percentage is null where the mean size is within the margin. Agreement between methods doesn't show that they're right.", "quantities": [{"quantity": "adsorption energy, in eV", "methods_and_checks": ["Plane-wave PAW DFT, with one adsorbate in a periodic slab's cell. A learned potential proposed the poses, r²SCAN+rVV10 relaxed the best, and the other functionals took its lowest structure, which they relaxed again on metals and left as it was elsewhere, so another form may be lower in them. Each value is for the lowest structure found in which the adsorbate stays whole, counted from the clean slab and the free adsorbate, and is negative for binding. A member that reacted in every start, or in effect in its lowest structure, is missing. Reactions weren't searched for and no barrier was calculated, so a member with no remark on a lower product may be only metastable too. Members can also differ in their cell, as each one's coverage shows, and unlike surfaces in their slab's thickness and in how fully they're ended."], "members": [{"member": "CH3F", "note": "1.1 per nm²; no bond to the surface; its class is unchecked against measurements", "r²SCAN+rVV10": -0.21, "rev-vdW-DF2": -0.17, "vdW-DF2": -0.2}, {"member": "CH2F2", "note": "1.1 per nm²; no bond to the surface; its class is unchecked against measurements", "r²SCAN+rVV10": -0.26, "rev-vdW-DF2": -0.21, "vdW-DF2": -0.23}, {"member": "CHF3", "note": "1.1 per nm²; no bond to the surface; its class is unchecked against measurements", "r²SCAN+rVV10": -0.32, "rev-vdW-DF2": -0.25, "vdW-DF2": -0.25}, {"member": "CF4", "note": "1.1 per nm²; no bond to the surface; its class is unchecked against measurements", "r²SCAN+rVV10": -0.2, "rev-vdW-DF2": -0.15, "vdW-DF2": -0.19}], "agreement": {"margin": 0.05, "all methods": {"on_each_member's_sign": {"agree": 4, "disagree": 0}, "on_each_pair's_order": {"agree": 1, "disagree": 0, "too_close_to_tell": 5}}, "rev-vdW-DF2 against r²SCAN+rVV10": {"on_each_member's_sign": {"agree": 4, "disagree": 0}, "on_each_pair's_order": {"agree": 3, "disagree": 0, "too_close_to_tell": 3}, "mean_difference": 0.0525, "mean_absolute_difference_as_percent_of_the_mean_size": 21.2, "mean_absolute_difference_in_changes_between_members_as_percent_of_their_mean_size": 22.0}, "vdW-DF2 against r²SCAN+rVV10": {"on_each_member's_sign": {"agree": 4, "disagree": 0}, "on_each_pair's_order": {"agree": 1, "disagree": 0, "too_close_to_tell": 5}, "mean_difference": 0.03, "mean_absolute_difference_as_percent_of_the_mean_size": 12.1, "mean_absolute_difference_in_changes_between_members_as_percent_of_their_mean_size": 48.8}}}]}